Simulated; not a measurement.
{"material": "Cmcm Sr₃Sn₂O₇(100) on F-43m ZnSe(100)", "family": "junctions of semiconductors and insulators", "design": {"substrate": "ZnSe", "film": "Sr3Sn2O7", "fit": 1}, "method": "One abrupt interface between two stoichiometric slabs in vacuum, at 0 K, with the film strained to the substrate. Indices are on the axes of each space group's standard setting. Each crystal was relaxed beforehand in r²SCAN+rVV10 in VASP. The learned potential PET-MAD ranked its faces and endings, and with D3 chose the arrangement, and but for magnetic metals and some other magnets set the film's thinning and inner displacements and each slab's far face, which DFT holds as they are. r²SCAN+rVV10 in our DFT code (PAW, 480 eV, dipole correction) relaxed up to 6 Å on each side of the interface, and the same atoms of each slab alone, for up to three pairs of endings. The values are those of the pair with the highest work of separation less the cost of its two cuts, which is the potential's less what the bare slabs gain in DFT. Band edges are those of the unstrained bulk crystals in HSE06, plus any spin–orbit shift from r²SCAN in VASP, lined up by the atoms' potentials in each slab's middle, and followed to the interface along any field there.", "check_against_measurements": {"summary": "The valence offsets were compared with published measurements on 103 pairs, whatever face was measured, and the conduction offsets on 40, many of them derived from measured gaps. They were 0.91 and 0.93 eV off (root mean square). Half of the valence offsets were within 0.38 eV, but 19 missed by over 1 eV, and the worst by 3.9 eV. Sorted afterwards, those with a face that is said to be made neutral by a partly filled plane, or with a warning of a field, did no better than predicting no change, and those with a gap of over 6 eV were about 1.2 eV off. The work and the dipole are unchecked. About a fifth of the library was added after this comparison: most of its magnets, ordered alloys and semimetals, every crystal of over 24 atoms, and those with Pr, Nd or a noble gas.", "properties": {"valence offset": {"bar": "missed, with a mean error in a change of 0.92 eV, against a bar of 0.35 and 1.76 for predicting no change", "least_change_taken_as_resolved": "0.95 eV"}, "conduction offset": {"bar": "missed, with a mean error in a change of 0.70 eV, against a bar of 0.35 and 1.42 for predicting no change", "least_change_taken_as_resolved": "0.95 eV"}}}, "known_limit": "Our DFT code often warns that a k-mesh, which is shifted off Γ, lacks the crystal's symmetry. For 107 bulk crystals with that warning, the HSE06 gaps were within 0.1 eV of VASP's. Its effect on the slabs is untested.", "warnings": ["Nothing tests how far the two crystals would react in time, or whether this interface could be grown. Other faces, endings or oxygen contents can give very different values."], "caution": "Some of these results are doubtful; see the notes after them.", "substrate": {"formula": "ZnSe", "space_group": "F-43m", "lattice_lengths_A": [5.645, 5.645, 5.645], "face": "(100)", "cells_in_the_ending": 2, "outer_planes_before_relaxing": "Zn, Se₂ at 1.4 Å, Zn₂ at 2.8 Å", "on_the_relaxed_bare_face": "each element's outermost atom lies at a depth of 0.0 Å for Zn and 0.1 Å for Se", "hse06_gap_eV": 2.34, "r2scan_rvv10_gap_without_spin_orbit_coupling_eV": 1.87, "spin_orbit_coupling_included": true, "bare_ionisation_energy_eV": 5.85, "bare_electron_affinity_eV": 3.51}, "film": {"formula": "Sr3Sn2O7", "space_group": "Cmcm", "lattice_lengths_A": [20.533, 5.791, 5.709], "face": "(100)", "cells_in_the_ending": 1, "outer_planes_before_relaxing": "Sr₂O₂, Sn₂O₂ at 1.9 Å, O₂ at 2.3 Å", "on_the_relaxed_bare_face": "each element's outermost atom lies at a depth of 0.0 Å for O, 0.1 Å for Sr and 2.0 Å for Sn", "note": "The lattice lengths are the unstrained crystal's, and the bare levels the strained film's.", "hse06_gap_eV": 4.13, "r2scan_rvv10_gap_without_spin_orbit_coupling_eV": 3.16, "spin_orbit_coupling_included": true, "bare_ionisation_energy_eV": 5.17, "bare_electron_affinity_eV": 1.04}, "fit": "1 cell of Sr₃Sn₂O₇(100) on 2 of ZnSe(100), with [010] along [001], in 31.9 Å² and 76 atoms; the film is strained by −1.1% and −2.5% in the plane and +1.7% along its normal", "values": {"valence_offset_eV": -1.84, "conduction_offset_eV": -0.05, "work_of_separation_J_per_m2": 1.02, "shortest_distance_across_A": 1.93, "interface_dipole_eV": -2.53, "alignment": "between types I and II, as the two conduction edges are nearly level"}, "standard_errors": {}, "definitions": {"valence_offset_eV": "The film's valence edge less the substrate's.", "conduction_offset_eV": "The film's conduction edge less the substrate's.", "work_of_separation_J_per_m2": "The energy to part the interface into two relaxed slabs, with the film still strained.", "shortest_distance_across_A": "The shortest distance between an atom of the substrate and one of the film.", "interface_dipole_eV": "How far joining raises the film's levels against the substrate's, from where a common vacuum level puts them."}, "search": ["the learned potential PET-MAD, with D3's dispersion, relaxed 32 placings of 2 pairs of endings, and has a work of separation of 1.09 J/m² for this one", "ZnSe(100) is made neutral by a partly filled outer plane, and ends, before relaxing and in 2 cells of its face, in Zn, Se₂ at 1.4 Å, Zn₂ at 2.8 Å", "Sr₃Sn₂O₇ ends, before relaxing and in one cell of its face, in Sr₂O₂, Sn₂O₂ at 1.9 Å, O₂ at 2.3 Å"], "other_endings": ["in the same DFT with ZnSe ending in Se, Zn₂ at 1.4 Å, Se₂ at 2.8 Å, which ranks 0.99 J/m² behind: valence offset +1.43 eV, conduction offset +3.22 eV, dipole −0.65 eV and work of separation 0.32 J/m², with a bare ionisation energy of 7.24 eV for ZnSe and O–Se nearest across (its joined cell's furthest atom, of Zn, moved 0.51 Å; less sure, for charge in r²SCAN's own bands)"], "bonding": "shortest distance across 1.93 Å (O–Zn, the film's atom first); contacts within 1.17 times their covalent radii and 0.7 Å of both atoms' shortest: O–Zn 3.1 per nm² at 1.93 Å, Sr–Se 6.3 per nm² at 3.25–3.28 Å", "structure": {"cell_A": [[3.991, 3.991, 0.0], [-3.991, 3.991, 0.0], [0.0, 0.0, 51.84]], "symbols": "Zn Se Se Zn Zn Se Se Zn Zn Se Se Zn Zn Se Se Zn Zn Se Se Zn Zn Se Se Zn Zn Se Se Zn O O Sr Sr O O Sn Sn O O Sr Sr O O O O Sn Sn O O Sr Sr O O O O Sr Sr O O Sn Sn O O Sr Sr O O O O Sn Sn O O Sr Sr O O", "substrate_atoms": 28, "positions_from_the_learned_potential_A": [[1.99, 2.0, 6.66], [-0.25, 2.0, 6.78], [0.24, 5.99, 6.78], [3.99, 3.99, 8.24], [-0.0, 3.99, 8.24], [1.99, 3.98, 9.67], [-2.0, 4.0, 9.67], [2.0, 2.0, 11.08], [2.0, 5.99, 11.08], [-0.0, 2.0, 12.5], [-0.0, 5.99, 12.5], [0.0, 0.0, 13.91], [0.0, 3.99, 13.91], [2.0, 3.99, 15.32], [-2.0, 3.99, 15.32], [2.0, 2.0, 16.73], [-2.0, 2.0, 16.73], [0.0, 2.0, 18.14], [0.0, 5.99, 18.14], [3.98, 3.99, 19.56], [0.02, 3.99, 19.55], [1.99, 3.99, 20.98], [-1.99, 4.0, 20.93], [-1.97, 5.95, 22.38], [-1.96, 2.03, 22.36], [0.01, 1.81, 23.78], [0.03, 6.16, 23.81], [0.26, 3.98, 24.63], [-1.08, 6.22, 45.18], [-1.49, 1.78, 45.18], [-3.33, 3.96, 45.0], [0.76, 4.05, 45.0], [-1.29, 4.0, 43.43], [0.71, 2.01, 43.41], [-1.29, 5.99, 43.16], [-1.28, 2.01, 43.16], [0.71, 5.99, 42.84], [2.71, 4.0, 42.83], [0.73, 4.03, 41.1], [-3.3, 3.98, 41.11], [-1.03, 2.27, 41.11], [-1.54, 5.73, 41.11], [0.71, 6.0, 39.37], [2.71, 4.0, 39.38], [-1.28, 2.01, 39.07], [-1.29, 5.99, 39.07], [-1.28, 4.0, 38.81], [0.71, 2.0, 38.82], [0.74, 4.02, 37.2], [-3.3, 3.98, 37.2], [-1.48, 1.8, 37.02], [-1.09, 6.2, 37.02], [-3.08, 4.2, 34.79], [0.52, 3.8, 34.79], [-1.31, 5.98, 34.61], [-1.26, 2.02, 34.61], [0.72, 6.0, 32.99], [2.71, 4.0, 32.98], [-3.28, 4.0, 32.73], [0.72, 4.0, 32.73], [-1.28, 4.0, 32.43], [0.71, 2.01, 32.42], [-1.22, 1.96, 30.71], [-1.26, 5.94, 30.7], [0.91, 4.29, 30.69], [-3.57, 3.81, 30.67], [-1.3, 3.63, 28.89], [1.04, 2.04, 28.88], [0.67, 4.03, 28.66], [-3.32, 4.02, 28.63], [0.28, 6.0, 28.42], [2.66, 4.38, 28.39], [-1.49, 2.14, 26.69], [-1.49, 6.09, 26.7], [0.55, 3.83, 26.53], [-3.0, 4.15, 26.66]], "relaxed_positions_A": [[1.99, 2.0, 6.66], [-0.25, 2.0, 6.78], [0.24, 5.99, 6.78], [3.99, 3.99, 8.24], [-0.0, 3.99, 8.24], [1.99, 3.98, 9.67], [-2.0, 4.0, 9.67], [2.0, 2.0, 11.08], [2.0, 5.99, 11.08], [0.0, 2.0, 12.5], [0.0, 5.99, 12.5], [0.0, 0.0, 13.91], [0.0, 3.99, 13.91], [2.0, 3.99, 15.32], [-2.0, 3.99, 15.32], [2.0, 2.0, 16.73], [-2.0, 2.0, 16.73], [0.0, 2.0, 18.14], [0.0, 5.99, 18.14], [3.97, 3.99, 19.55], [0.02, 3.99, 19.55], [1.99, 3.99, 20.97], [-1.99, 4.0, 20.93], [-1.97, 5.96, 22.37], [-1.96, 2.03, 22.35], [0.0, 1.81, 23.79], [0.03, 6.16, 23.82], [0.26, 3.98, 24.64], [-1.08, 6.21, 45.19], [-1.49, 1.78, 45.19], [-3.33, 3.96, 45.01], [0.76, 4.04, 45.01], [-1.29, 4.0, 43.43], [0.71, 2.01, 43.42], [-1.29, 5.99, 43.17], [-1.28, 2.01, 43.16], [0.71, 5.99, 42.85], [2.71, 4.0, 42.84], [0.73, 4.02, 41.11], [-3.3, 3.97, 41.11], [-1.03, 2.27, 41.12], [-1.54, 5.72, 41.12], [0.71, 6.0, 39.38], [2.71, 4.0, 39.39], [-1.28, 2.01, 39.08], [-1.29, 5.99, 39.08], [-1.28, 4.0, 38.82], [0.71, 2.0, 38.83], [0.74, 4.02, 37.21], [-3.3, 3.98, 37.21], [-1.48, 1.8, 37.03], [-1.09, 6.2, 37.03], [-3.08, 4.2, 34.79], [0.52, 3.79, 34.79], [-1.31, 5.97, 34.61], [-1.26, 2.02, 34.61], [0.72, 5.99, 33.0], [2.71, 4.0, 32.99], [-3.28, 3.99, 32.74], [0.72, 4.0, 32.74], [-1.28, 4.0, 32.44], [0.71, 2.0, 32.43], [-1.22, 1.96, 30.71], [-1.26, 5.94, 30.7], [0.91, 4.28, 30.7], [-3.56, 3.81, 30.68], [-1.3, 3.63, 28.9], [1.04, 2.04, 28.88], [0.67, 4.03, 28.67], [-3.32, 4.02, 28.64], [0.27, 6.0, 28.44], [2.66, 4.39, 28.41], [-1.5, 2.13, 26.68], [-1.49, 6.09, 26.69], [0.56, 3.85, 26.54], [-2.99, 4.14, 26.67]], "largest_force_eV_per_A": 0.078}, "notes_on_the_results": {"warnings": ["ZnSe's bare levels, and so the dipole, are those of its partly filled plane, and may be far from a real surface's. So may the line-up, where the crystals hardly bond.", "Alone, the slab of ZnSe has rearranged, moving an atom of Zn by 1.2 Å. Its bare levels are that slab's, and the work is measured against it."]}, "run_times": ["structure search with the learned potential PET-MAD and D3 (76 atoms): 274 s on 16 vCPUs (AMD EPYC).", "r²SCAN+rVV10 potentials and edges of a bulk crystal in our DFT code, 2 runs (2 to 24 atoms): 5 to 11 s each on 16 vCPUs (AMD EPYC, Intel Xeon).", "HSE06 band edges of a bulk crystal in our DFT code (2 atoms): 6 s on 16 vCPUs (AMD EPYC).", "HSE06 band edges of a bulk crystal in our DFT code (24 atoms): 8 s on 60 vCPUs (AMD EPYC).", "r²SCAN+rVV10 relaxation of a slab in our DFT code, 5 runs (28 to 76 atoms): 27 to 479 s each on 16 vCPUs (AMD EPYC, Intel Xeon).", "r²SCAN+rVV10 single point of a slab in our DFT code, 5 runs (28 to 76 atoms): 17 to 202 s each on 16 vCPUs (AMD EPYC)."]}